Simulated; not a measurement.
{"formula": "Nb8Pd", "space_group": "I4/mmm", "property": "orbital make-up of the electronic states", "method": {"name": "r²SCAN, with Löwdin's projections of the states", "program": "our DFT code", "known_error": "In our tests on 61 crystals, our DFT code and VASP agreed within 0.05 eV on a centre and 1 point on a share nine times in ten, but another choice of orbitals often changes a share by 10 to 60% of itself, and typically moves a centre by 0.1 eV, or by 0.3 for an early metal's d and 0.7 for a metal's p."}, "notes": ["Our DFT code projects the states on free atoms' orbitals, made orthogonal by Löwdin's method, and our own script averages over energy, so counts and shares are approximate.", "A shell's centre is the mean energy of the middle 80% of its filled states, over all its element's atoms, and its marks are the means around their 10% and 90% points. Its count includes its share of the bonds, so a formally empty shell has one too.", "Energies are from the Fermi level, and states are counted down to −12 eV, or −17 for Nb 4d. A shell may have gaps between its marks, so its centre is a mean and needn't be a level. Weight in a distant band can pull a mark far out, and the centre too.", "Densities of states are of both spins, and are converged to about 5%, except beside narrow peaks and in dips. Those at the Fermi level are averaged over about 0.1 eV, so beside a steep edge they take in its tail.", "The rest of the states lies in shells that aren't named, such as most elements' outer s, or in no orbital, as between the atoms. Most metals' empty p shells aren't projected on, so their neighbours' counts and shares take in part of that weight."], "structure": {"cell": {"a": 9.73, "c": 3.358}, "sites": [["Nb", "8h", 0.3331, 0.3331, 0], ["Nb", "8i", 0.3304, 0, 0], ["Pd", "2a", 0, 0, 0]], "relaxed_in": "r²SCAN", "starting_structure": "a guess, made by putting other elements into another crystal's structure, and relaxing or resizing it with learned potentials"}, "values": {"filled_shells": {"Nb 4d": {"electrons_per_atom": 4.2, "centre_eV": -1.82, "lower_mark_eV": -3.7, "upper_mark_eV": -0.4}, "Pd 4d": {"electrons_per_atom": 9.1, "centre_eV": -3.99, "lower_mark_eV": -4.6, "upper_mark_eV": -2.1}}, "states_at_the_fermi_level_per_eV_per_atom": 0.83, "mean_states_per_eV_per_atom_in_ranges_from_the_fermi_level": {"−1.5 to 0 eV": 1.2, "−0.3 to 0 eV": 0.93, "0 to 0.3 eV": 0.73, "0 to 1.5 eV": 0.83}, "shares_at_the_fermi_level_percent": {"Nb 4d": 83, "Pd 4d": 3, "the rest": 14}, "states_at_the_fermi_level_per_eV_per_atom_of_its_element": {"Nb 4d": 0.77, "Pd 4d": 0.2}}, "ground_state": {"method": "r²SCAN", "program": "our DFT code", "energy_above_hull_meV_per_atom": 7, "magnetic_order": "none"}, "notes_on_the_results": {"notes": ["Within 1.5 eV of the Fermi level the density of states, per eV and atom and averaged over about 0.1 eV, is highest (1.52) at −0.60 eV. Within 1.5 eV of the Fermi level it is lowest (0.70) at +0.15 eV.", "The remaining notes are on the crystal's structure and ground state.", "An estimate puts this formula's other structure higher. It rests on a stored DFT result in our DFT code's r²SCAN+rVV10, shifted by a fit to the scale of our DFT code's r²SCAN. Only the shift depends on a structure that a learned potential relaxed."]}, "run_times": {"this_property": ["Our DFT code, r²SCAN single point with density of states (9 atoms, 11×11×11 k-mesh, 21×21×21 k-mesh for the density of states): 34 s on 16 vCPUs (AMD EPYC)."]}}